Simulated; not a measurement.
{"material": "amorphous Si₈₅Y₁₀Ta₅ oxynitride with 21% N", "family": "silicate, aluminate and oxynitride glasses", "design": {"Al": 0, "Mg": 0, "Sr": 0, "La": 0, "Y": 10, "Sc": 0, "Ta": 5, "Ti": 0, "nitrogen": 21}, "nominal_atomic_percent": {"Si": 30.5, "Y": 3.59, "Ta": 1.79, "O": 50.66, "N": 13.47}, "method": "One small cell of this glass, which a learned potential quenched from the melt. r²SCAN in the DFT code relaxed the atoms without spin, in a cell whose volume the potential had set, and HSE06 was run on the result. A gap lies between a cell's highest filled and lowest empty levels at Γ, so tail and defect states count. The formation energy is from the elements' crystals and O₂ and N₂ molecules, with no correction. The quench is many orders of magnitude faster than any real melt's, and the glass has no hydrogen or pores, so a deposited film may be denser or lighter. This composition may crystallise, unmix or lose nitrogen when it is really melted.", "check_against_measurements": "None of these values has been checked against measurements.", "atoms_in_the_cell": {"N": 10, "O": 40, "Si": 24, "Ta": 1, "Y": 3}, "shows_crystalline_order": false, "formation_energy_ev_per_atom": -2.51, "r2scan_gap_ev": 3.814, "hse06_gap_ev": 4.786, "relaxation": {"converged": true, "steps": 9, "energy_change_ev": -0.228, "largest_force_left_ev_per_angstrom": 0.062}, "structure_from_the_learned_potential": {"cubic_cell_side_angstrom": 10.219, "positions_angstrom": {"N": [[7.599, 4.055, 0.666], [2.541, 2.122, 1.66], [9.821, 4.936, 2.6], [2.508, 7.612, 0.057], [0.034, 4.898, 5.579], [8.962, 4.609, 8.203], [7.186, 3.876, 3.139], [5.02, 7.862, 8.894], [2.424, 8.795, 8.066], [8.33, 10.033, 2.686]], "O": [[1.672, 3.598, 3.702], [4.704, 6.096, 0.507], [10.217, 7.667, 2.327], [8.803, 0.425, 7.931], [7.163, 2.605, 8.591], [6.406, 5.285, 8.811], [6.468, 7.911, 6.7], [6.071, 5.932, 4.868], [3.413, 2.942, 9.797], [6.653, 8.351, 4.033], [2.838, 7.7, 5.498], [4.828, 3.684, 1.674], [1.608, 9.999, 5.891], [8.428, 7.089, 5.155], [3.512, 7.008, 2.656], [7.635, 4.161, 5.871], [8.494, 0.415, 0.185], [0.062, 8.917, 9.401], [9.976, 5.945, 0.164], [9.17, 2.314, 1.966], [3.285, 1.512, 4.246], [2.073, 8.974, 3.468], [0.806, 1.08, 3.631], [6.614, 1.693, 1.564], [7.989, 6.941, 1.893], [3.835, 5.189, 8.408], [6.755, 1.424, 6.228], [9.637, 2.501, 6.581], [2.549, 4.976, 1.217], [6.262, 0.043, 8.311], [4.258, 9.87, 6.39], [1.371, 1.226, 9.474], [0.652, 6.698, 8.165], [7.799, 8.375, 8.925], [9.963, 8.955, 4.644], [5.185, 3.562, 4.921], [2.882, 2.759, 7.281], [1.46, 6.272, 4.044], [3.65, 0.019, 10.113], [1.37, 4.295, 8.834]], "Si": [[8.145, 1.055, 1.639], [0.085, 5.303, 8.94], [8.824, 9.602, 9.245], [2.108, 2.061, 3.346], [1.017, 9.877, 4.311], [9.125, 4.012, 6.48], [6.801, 7.304, 5.244], [3.257, 6.47, 1.132], [7.541, 4.121, 9.143], [7.284, 1.219, 7.694], [2.893, 3.858, 8.444], [3.597, 8.73, 9.382], [6.378, 3.308, 1.723], [3.319, 3.565, 1.192], [1.303, 7.946, 9.071], [6.535, 4.353, 4.68], [2.554, 7.474, 3.85], [2.661, 1.314, 0.151], [6.364, 8.633, 8.145], [9.508, 6.377, 1.672], [8.61, 3.837, 2.144], [0.631, 4.798, 4.006], [5.046, 6.094, 9.138], [2.931, 9.071, 6.455]], "Ta": [[8.486, 8.36, 3.266]], "Y": [[0.883, 1.377, 7.447], [4.618, 1.791, 5.872], [0.202, 7.057, 5.912]]}}, "structure_relaxed_by_dft": {"cubic_cell_side_angstrom": 10.219, "positions_angstrom": {"N": [[7.608, 4.066, 0.669], [2.541, 2.1, 1.653], [9.814, 4.94, 2.626], [2.532, 7.6, 0.05], [0.03, 4.857, 5.579], [8.953, 4.64, 8.205], [7.172, 3.915, 3.138], [5.027, 7.865, 8.898], [2.413, 8.769, 8.072], [8.303, 10.007, 2.576]], "O": [[1.671, 3.559, 3.713], [4.718, 6.113, 0.533], [0.083, 7.644, 2.34], [8.831, 0.375, 7.887], [7.205, 2.609, 8.563], [6.37, 5.25, 8.819], [6.49, 7.939, 6.722], [6.053, 5.955, 4.888], [3.41, 2.934, 9.792], [6.691, 8.39, 4.092], [2.827, 7.702, 5.502], [4.815, 3.696, 1.674], [1.586, 9.981, 5.881], [8.433, 7.019, 5.194], [3.496, 6.987, 2.671], [7.619, 4.166, 5.862], [8.486, 0.495, 0.118], [0.059, 8.911, 9.453], [10.022, 5.949, 0.183], [9.143, 2.321, 1.98], [3.27, 1.467, 4.236], [2.097, 8.976, 3.472], [0.799, 1.06, 3.621], [6.593, 1.724, 1.542], [8.027, 6.966, 1.883], [3.827, 5.201, 8.425], [6.799, 1.424, 6.205], [9.596, 2.508, 6.623], [2.549, 4.97, 1.21], [6.303, 0.06, 8.321], [4.222, 9.897, 6.46], [1.363, 1.249, 9.444], [0.651, 6.701, 8.171], [7.805, 8.376, 8.962], [9.94, 8.942, 4.611], [5.167, 3.577, 4.9], [2.88, 2.765, 7.275], [1.46, 6.251, 4.09], [3.632, 0.01, 10.096], [1.367, 4.3, 8.829]], "Si": [[8.12, 1.084, 1.591], [0.085, 5.308, 8.953], [8.826, 9.615, 9.243], [2.106, 2.026, 3.343], [1.009, 9.849, 4.293], [9.088, 4.017, 6.489], [6.831, 7.303, 5.271], [3.262, 6.465, 1.149], [7.55, 4.116, 9.155], [7.328, 1.218, 7.663], [2.89, 3.87, 8.434], [3.596, 8.724, 9.367], [6.373, 3.336, 1.736], [3.316, 3.543, 1.183], [1.293, 7.943, 9.091], [6.508, 4.378, 4.681], [2.526, 7.466, 3.86], [2.648, 1.314, 0.121], [6.384, 8.655, 8.16], [9.545, 6.396, 1.702], [8.603, 3.854, 2.159], [0.642, 4.775, 4.007], [5.043, 6.095, 9.162], [2.91, 9.069, 6.457]], "Ta": [[8.463, 8.375, 3.245]], "Y": [[0.907, 1.404, 7.378], [4.668, 1.782, 5.826], [0.161, 7.016, 5.911]]}}, "run_times": ["a learned potential's quench at 7 K/ps in LAMMPS, 4 melts to a run, 4 runs (396 to 401 atoms): 4,804 to 4,907 s each on 4 vCPUs (Intel Xeon).", "a learned potential's quench of 6 small cells in LAMMPS (81 atoms): 263 s on 4 vCPUs (Intel Xeon).", "r²SCAN relaxation, 6 runs (78 to 81 atoms): 33 to 50 s each on 16 vCPUs (AMD EPYC, Intel Xeon).", "r²SCAN single point, 6 runs (78 to 81 atoms): 6 to 13 s each on 16 vCPUs (AMD EPYC, Intel Xeon).", "HSE06 single point, 6 runs (78 to 81 atoms): 13 to 20 s each on 16 vCPUs (AMD EPYC, Intel Xeon)."]}